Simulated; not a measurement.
{"material": "I4₁md TaAs(001) on P4/nmm Bi₂OS₂(001)", "family": "metals on semiconductors and insulators", "design": {"substrate": "Bi2OS2", "film": "TaAs", "fit": 1}, "method": "One abrupt interface between two stoichiometric slabs in vacuum, at 0 K, with the film strained to the substrate. The bulk runs that line the slabs up are on that build too, but HSE06's edges are from an earlier one, and keep the places that they have there against the middle of r²SCAN+rVV10's gap. Indices are on the axes of each space group's standard setting. Each crystal was relaxed beforehand in r²SCAN+rVV10 in VASP. The learned potential PET-MAD ranked its faces and endings, and with D3 chose the arrangement, and but for magnetic metals and some other magnets set the film's thinning and inner displacements and each slab's far face, which DFT holds as they are. On earlier builds of our DFT code (PAW, 480 eV, dipole correction), r²SCAN+rVV10 first relaxed up to 6 Å on each side of the interface, and the same atoms of each slab alone, for up to three pairs of endings. The reported pair is the one that then had the highest work of separation less the cost of its two cuts, which is the potential's less what the bare slabs gain in DFT. The (001) of TaAs is cut with its metal outermost, but the search's bare slab has ended with its outer bilayer slid and turned over, so that each Ta lies over an atom of As in the next bilayer, and each As over one of Ta, and its joined cell hasn't. The film is therefore joined to the substrate again. That cell ends 0.40 J/m² above the first, so the first is reported. In the reported joined cell, TaAs's outer plane is still wholly of Ta. Both bare slabs are the search's own, and may not be their lowest. Band edges are those of the unstrained bulk crystals in HSE06, plus any spin–orbit shift, lined up by the atoms' potentials in each slab's middle, and followed to the interface along any field there. The spin–orbit shifts of Bi₂OS₂ are HSE06's own, on that build. They're how far the whole zone's edges move, against the mean potential, when the coupling is turned on.", "check_against_measurements": {"summary": "The barriers were compared with published measurements on 249 pairs, whatever face was measured and with a pair's two barriers related by its measured gap, and were 0.45 eV off for electrons and 0.53 for holes (root mean square), with the largest misses on wide gaps. Their differences between two substrates under one metal beat predicting none, though for electrons only narrowly without the gaps of over 5 eV, but those between two metals on one substrate didn't: they were 0.44 eV off against 0.38, though 70% of those measured at 0.2 eV or more had the right sign. The works were compared with those of 62 pairs, mostly from liquid drops on ceramics or glass and then raised by 28% (the median by which the solid metals' calculated surface energies exceed their liquids' measured surface tensions), and were 0.76 J/m² too high on average, most of all on nitrides, SiC and diamond, and their differences were worse than predicting none (1.04 against 0.54 J/m²). The dipole is unchecked. Where two metals' barriers were calculated to differ by 0.65 eV or more, the measured difference was typically a third of that, so a ranking of metals is the calculation's, and may not hold in real contacts. The 25 electron barriers that were calculated at 0.6 eV or less, with 1.5 eV or more for holes, were 0.5 eV too low on average. About a fifth of the library was added after this comparison: most of its magnets, ordered alloys and semimetals, every crystal of over 24 atoms, and those with Pr, Nd or a noble gas. Eleven electron barriers with those metals, seven of them Cr's, were then 0.77 eV off, or 0.43 without Cr on BN, which was 2.2 eV too low. Three more were stopped unfinished.", "properties": {"electron barrier": {"bar": "missed, with an error in a change of substrate of 0.63 eV, against a bar of 0.40 and 1.31 for predicting no change", "least_change_taken_as_resolved": "0.65 eV"}, "hole barrier": {"bar": "missed, with an error in a change of substrate of 0.80 eV, against a bar of 0.40 and 1.71 for predicting no change", "least_change_taken_as_resolved": "0.8 eV"}}, "failed": {"a barrier's change between two metals on one substrate": "an error of 0.44 eV, against a bar of 0.40 and 0.38 for predicting no change", "work of separation": "an error in a change of 1.04 J/m², against a bar of 0.45 and 0.54 for predicting no change"}}, "known_limit": "Against measurements of liquid metals on crystals with a gap, this method's works of separation did worse than predicting no change. They are those of ideal, clean faces, and can be many times the measured ones, above all on diamond, SiC and nitrides.", "warnings": ["Nothing tests how far the two crystals would react in time, or whether this interface could be grown. Other faces, endings or oxygen contents can give very different values."], "caution": "Some of these results are doubtful; see the notes after them.", "substrate": {"formula": "Bi2OS2", "space_group": "P4/nmm", "lattice_lengths_A": [3.951, 3.951, 13.92], "face": "(001)", "cells_in_the_ending": 1, "outer_planes_before_relaxing": "S, Bi at 0.4 Å, S at 2.9 Å", "on_the_relaxed_bare_face": "each element's outermost atom lies at a depth of 0.0 Å for S, 0.3 Å for Bi and 5.4 Å for O", "hse06_gap_eV": 0.66, "r2scan_rvv10_gap_without_spin_orbit_coupling_eV": 1.16, "spin_orbit_coupling_included": true, "bare_ionisation_energy_eV": 5.42, "bare_electron_affinity_eV": 4.76}, "film": {"formula": "TaAs", "space_group": "I4_1md", "lattice_lengths_A": [3.437, 3.437, 11.67], "face": "(001)", "cells_in_the_ending": 1, "outer_planes_before_relaxing": "Ta, As at 1.0 Å, Ta at 2.9 Å", "on_the_relaxed_bare_face": "each element's outermost atom lies at a depth of 0.0 Å for As and 1.0 Å for Ta", "note": "The lattice lengths are the unstrained crystal's, and the bare levels the strained film's.", "bare_work_function_eV": 4.46}, "fit": "5 cells of TaAs(001) on 4 of Bi₂OS₂(001), with [120] along [100], in 62.4 Å² and 120 atoms; the film is strained by +2.8% and +2.8% in the plane and −2.0% along its normal", "values": {"electron_barrier_eV": null, "hole_barrier_eV": null, "work_of_separation_J_per_m2": 0.8, "shortest_distance_across_A": 2.39, "interface_dipole_eV": null}, "standard_errors": {"electron_barrier_eV": null, "hole_barrier_eV": null, "interface_dipole_eV": null}, "definitions": {"electron_barrier_eV": "The substrate's conduction edge less the Fermi level.", "hole_barrier_eV": "The Fermi level less the substrate's valence edge.", "work_of_separation_J_per_m2": "The energy to part the interface into two relaxed slabs, with the film still strained.", "shortest_distance_across_A": "The shortest distance between an atom of the substrate and one of the film.", "interface_dipole_eV": "How far joining raises the film's levels against the substrate's, from where a common vacuum level puts them.", "standard_errors": "Rough allowances for tied endings, a field in a slab, charge in r²SCAN's bands or a semimetal's gap on the k-mesh. They aren't statistical, and leave out the method's own error."}, "search": ["the learned potential PET-MAD, with D3's dispersion, relaxed 32 placings, and has a work of separation of 0.70 J/m² for this one, against its own bare slabs", "Bi₂OS₂ ends, before relaxing and in one cell of its face, in S, Bi at 0.4 Å, S at 2.9 Å", "TaAs ends, before relaxing and in one cell of its face, in Ta, As at 1.0 Å, Ta at 2.9 Å"], "other_endings": [], "bonding": "shortest distance across 2.39 Å (Ta–S, the film's atom first); contacts within 1.17 times their covalent radii and 0.7 Å of both atoms' shortest: Ta–S 12.8 per nm² at 2.39–2.61 Å, Ta–Bi 1.6 per nm² at 2.95 Å", "structure": {"cell_A": [[7.902, 0.0, 0.0], [0.0, 7.902, 0.0], [0.0, 0.0, 50.4]], "symbols": "S Bi S Bi O O Bi S Bi S S Bi S Bi O O Bi S Bi S S Bi S Bi O O Bi S Bi S S Bi S Bi O O Bi S Bi S S Bi S Bi O O Bi S Bi S S Bi S Bi O O Bi S Bi S S Bi S Bi O O Bi S Bi S S Bi S Bi O O Bi S Bi S As Ta As Ta As Ta As Ta As Ta As Ta As Ta As Ta As Ta As Ta As Ta As Ta As Ta As Ta As Ta As Ta As Ta As Ta As Ta As Ta", "substrate_atoms": 80, "positions_from_the_learned_potential_A": [[0.0, 1.98, 6.94], [1.97, 0.0, 7.28], [1.98, 0.0, 9.76], [0.0, 1.98, 11.1], [0.0, 0.0, 12.35], [1.98, 1.98, 12.35], [1.98, 0.0, 13.61], [0.0, 1.98, 14.96], [0.0, 1.98, 17.46], [1.98, 0.0, 17.83], [0.0, 1.98, 20.8], [1.98, 0.0, 21.16], [1.98, 0.0, 23.67], [0.0, 1.98, 25.02], [0.0, 0.0, 26.27], [1.98, 1.98, 26.27], [1.98, 0.0, 27.53], [7.78, 1.94, 29.03], [1.53, 1.51, 31.38], [4.07, 0.33, 32.18], [0.0, 5.93, 6.94], [1.97, 3.95, 7.28], [1.98, 3.95, 9.76], [0.0, 5.93, 11.1], [0.0, 3.95, 12.35], [1.98, 5.93, 12.35], [1.98, 3.95, 13.61], [0.0, 5.93, 14.96], [0.0, 5.93, 17.46], [1.98, 3.95, 17.83], [0.0, 5.93, 20.8], [1.98, 3.95, 21.16], [1.98, 3.95, 23.67], [0.0, 5.93, 25.02], [0.0, 3.95, 26.27], [1.98, 5.93, 26.27], [1.98, 3.95, 27.53], [0.11, 5.89, 28.99], [1.85, 6.39, 30.85], [3.2, 3.57, 32.15], [3.95, 1.98, 6.94], [5.92, 0.0, 7.28], [5.93, 0.0, 9.76], [3.95, 1.98, 11.1], [3.95, 0.0, 12.35], [5.93, 1.98, 12.35], [5.93, 0.0, 13.61], [3.95, 1.98, 14.96], [3.95, 1.98, 17.46], [5.93, 0.0, 17.83], [3.95, 1.98, 20.8], [5.93, 0.0, 21.16], [5.93, 0.0, 23.67], [3.95, 1.98, 25.02], [3.95, 0.0, 26.27], [5.93, 1.98, 26.27], [5.93, 0.0, 27.53], [4.06, 2.0, 28.95], [5.82, 1.93, 30.85], [7.01, 7.52, 32.12], [3.95, 5.93, 6.94], [5.92, 3.95, 7.28], [5.93, 3.95, 9.76], [3.95, 5.93, 11.1], [3.95, 3.95, 12.35], [5.93, 5.93, 12.35], [5.93, 3.95, 13.61], [3.95, 5.93, 14.96], [3.95, 5.93, 17.46], [5.93, 3.95, 17.83], [3.95, 5.93, 20.8], [5.93, 3.95, 21.16], [5.93, 3.95, 23.67], [3.95, 5.93, 25.02], [3.95, 3.95, 26.27], [5.93, 5.93, 26.27], [5.93, 3.95, 27.53], [3.82, 5.96, 29.17], [5.58, 5.05, 31.47], [0.22, 4.13, 32.17], [5.96, 5.11, 43.46], [5.17, 2.74, 42.54], [5.17, 6.69, 40.56], [4.38, 4.32, 39.62], [3.59, 5.9, 37.68], [2.81, 3.53, 36.78], [4.39, 4.39, 34.83], [3.57, 1.95, 33.97], [7.54, 1.95, 43.46], [6.75, 7.48, 42.54], [6.75, 3.53, 40.56], [5.96, 1.16, 39.62], [5.15, 2.73, 37.69], [4.36, 0.36, 36.74], [5.95, 1.22, 34.84], [5.23, 6.78, 33.86], [2.8, 3.53, 43.46], [2.01, 1.16, 42.54], [2.01, 5.11, 40.56], [1.22, 2.74, 39.62], [0.44, 4.32, 37.7], [7.53, 1.95, 36.79], [1.23, 2.7, 34.89], [0.38, 0.38, 34.01], [4.38, 0.37, 43.46], [3.59, 5.9, 42.54], [3.59, 1.95, 40.56], [2.8, 7.48, 39.62], [2.02, 1.15, 37.69], [1.22, 6.69, 36.79], [2.75, 7.39, 34.78], [1.94, 4.97, 33.84], [1.22, 6.69, 43.46], [0.43, 4.32, 42.54], [0.43, 0.37, 40.56], [7.54, 5.9, 39.62], [6.73, 7.48, 37.68], [5.96, 5.11, 36.78], [7.54, 5.91, 34.87], [6.78, 3.57, 34.1]], "relaxed_positions_A": [[0.0, 1.98, 6.94], [1.97, 0.0, 7.28], [1.98, 0.0, 9.76], [0.0, 1.98, 11.1], [0.0, 0.0, 12.35], [1.98, 1.98, 12.35], [1.98, 0.0, 13.61], [0.0, 1.98, 14.96], [0.0, 1.98, 17.46], [1.98, 0.0, 17.83], [0.0, 1.98, 20.8], [1.98, 0.0, 21.16], [1.98, 0.0, 23.67], [0.0, 1.98, 25.02], [0.0, 0.0, 26.27], [1.98, 1.98, 26.27], [1.98, 0.0, 27.53], [7.8, 1.96, 29.0], [1.61, 1.55, 31.31], [4.07, 0.31, 32.21], [0.0, 5.93, 6.94], [1.97, 3.95, 7.28], [1.98, 3.95, 9.76], [0.0, 5.93, 11.1], [0.0, 3.95, 12.35], [1.98, 5.93, 12.35], [1.98, 3.95, 13.61], [0.0, 5.93, 14.96], [0.0, 5.93, 17.46], [1.98, 3.95, 17.83], [0.0, 5.93, 20.8], [1.98, 3.95, 21.16], [1.98, 3.95, 23.67], [0.0, 5.93, 25.02], [0.0, 3.95, 26.27], [1.98, 5.93, 26.27], [1.98, 3.95, 27.53], [0.13, 5.9, 28.99], [1.85, 6.4, 30.88], [3.22, 3.62, 32.18], [3.95, 1.98, 6.94], [5.92, 0.0, 7.28], [5.93, 0.0, 9.76], [3.95, 1.98, 11.1], [3.95, 0.0, 12.35], [5.93, 1.98, 12.35], [5.93, 0.0, 13.61], [3.95, 1.98, 14.96], [3.95, 1.98, 17.46], [5.93, 0.0, 17.83], [3.95, 1.98, 20.8], [5.93, 0.0, 21.16], [5.93, 0.0, 23.67], [3.95, 1.98, 25.02], [3.95, 0.0, 26.27], [5.93, 1.98, 26.27], [5.93, 0.0, 27.53], [4.07, 2.02, 28.95], [5.84, 1.86, 30.84], [7.03, 7.45, 32.14], [3.95, 5.93, 6.94], [5.92, 3.95, 7.28], [5.93, 3.95, 9.76], [3.95, 5.93, 11.1], [3.95, 3.95, 12.35], [5.93, 5.93, 12.35], [5.93, 3.95, 13.61], [3.95, 5.93, 14.96], [3.95, 5.93, 17.46], [5.93, 3.95, 17.83], [3.95, 5.93, 20.8], [5.93, 3.95, 21.16], [5.93, 3.95, 23.67], [3.95, 5.93, 25.02], [3.95, 3.95, 26.27], [5.93, 5.93, 26.27], [5.93, 3.95, 27.53], [3.78, 5.96, 29.15], [5.57, 4.98, 31.53], [0.25, 4.1, 32.18], [5.94, 5.1, 43.5], [5.15, 2.73, 42.58], [5.15, 6.68, 40.59], [4.36, 4.31, 39.66], [3.57, 5.9, 37.74], [2.79, 3.54, 36.82], [4.38, 4.36, 34.89], [3.53, 1.94, 33.98], [7.52, 1.94, 43.5], [6.73, 7.47, 42.58], [6.73, 3.52, 40.59], [5.94, 1.15, 39.66], [5.14, 2.73, 37.74], [4.35, 0.35, 36.78], [5.96, 1.21, 34.88], [5.22, 6.73, 33.88], [2.78, 3.52, 43.5], [1.99, 1.15, 42.58], [1.99, 5.1, 40.59], [1.2, 2.73, 39.66], [0.42, 4.32, 37.74], [7.51, 1.95, 36.83], [1.2, 2.69, 34.92], [0.41, 0.36, 34.0], [4.36, 0.36, 43.5], [3.57, 5.89, 42.58], [3.57, 1.94, 40.59], [2.78, 7.47, 39.66], [2.0, 1.16, 37.73], [1.21, 6.69, 36.82], [2.74, 7.37, 34.82], [1.95, 4.97, 33.85], [1.2, 6.68, 43.5], [0.41, 4.31, 42.58], [0.41, 0.36, 40.59], [7.52, 5.89, 39.66], [6.72, 7.48, 37.73], [5.94, 5.1, 36.82], [7.55, 5.9, 34.92], [6.75, 3.57, 34.06]], "largest_force_eV_per_A": 0.036}, "notes_on_the_results": {"warnings": ["TaAs has few states at its Fermi level, which its faces, strain or doping can therefore move, and it's calculated without spin–orbit coupling.", "The joined cell has rearranged, moving an atom of S in Bi₂OS₂ by 2.3 Å, and another search could end elsewhere.", "Alone, the slab of TaAs has rearranged, moving an atom of Ta by 2.0 Å. Its bare levels are that slab's, and the work is measured against it.", "The second joined cell is one more placing, and not a full search. A lower joined cell would have a higher work, and could have another line-up and dipole. The comparison with measurements had each search's own bare slabs and joined cell, so it doesn't test a work that is found this way.", "The comparison with measurements had no search of the whole zone, and took every spin–orbit shift from r²SCAN, so it doesn't test how the edges of Bi₂OS₂ are found here."], "why_null": "Values of electron_barrier_eV, hole_barrier_eV and interface_dipole_eV that aren't known to be sound are left out."}, "run_times": ["structure search with the learned potential PET-MAD and D3 (120 atoms): 165 s on 16 vCPUs (AMD EPYC).", "r²SCAN+rVV10 potentials and edges of a bulk crystal in our DFT code (10 atoms): 5 s on 16 vCPUs (AMD EPYC).", "HSE06 band edges of a bulk crystal in our DFT code (10 atoms): 9 s on 16 vCPUs (AMD EPYC).", "r²SCAN+rVV10 relaxation of a slab in our DFT code, 3 runs (40 to 120 atoms): 48 to 324 s each on 16 vCPUs (AMD EPYC, Intel Xeon).", "r²SCAN+rVV10 single point of a slab in our DFT code (120 atoms): 531 s on 60 vCPUs (Intel Xeon).", "r²SCAN+rVV10 single point of a slab in our DFT code, 2 runs (40 to 80 atoms): 127 to 160 s each on 16 vCPUs (AMD EPYC, Intel Xeon).", "r²SCAN+rVV10 single point of a slab in our DFT code, 3 runs (80 to 120 atoms): 84 to 269 s each on 32 vCPUs (AMD EPYC).", "r²SCAN+rVV10 single point of a slab in our DFT code (40 atoms): 88 s on 8 vCPUs (AMD EPYC).", "potentials and band edges of a bulk crystal in our DFT code, in r²SCAN+rVV10 (10 atoms): 6 s on 16 vCPUs (AMD EPYC).", "search of a film's placings with the learned potential PET-MAD and D3 (120 atoms): 47 s on 16 vCPUs (Intel Xeon).", "r²SCAN+rVV10 relaxation of a slab in our DFT code (120 atoms): 152 s on 16 vCPUs (AMD EPYC).", "HSE06 band edges of Bi₂OS₂, at listed points and over the zone, in our DFT code (10 atoms): 23 s on 16 vCPUs (Intel Xeon).", "HSE06 band edges of Bi₂OS₂ over the zone, without and with spin–orbit coupling, each started from r²SCAN, in our DFT code (10 atoms): 63 s on 16 vCPUs (Intel Xeon)."]}